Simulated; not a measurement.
{"material": "P4₁2₁2 TeO₂(101) on I-42d CuBS₂(103)", "family": "junctions of semiconductors and insulators", "design": {"substrate": "CuBS2", "film": "TeO2", "fit": 1}, "method": "One abrupt interface between two stoichiometric slabs in vacuum, at 0 K, with the film strained to the substrate. Indices are on the axes of each space group's standard setting. Each crystal was relaxed beforehand in r²SCAN+rVV10 in VASP. The learned potential PET-MAD ranked its faces and endings, and with D3 chose the arrangement, and but for magnetic metals and some other magnets set the film's thinning and inner displacements and each slab's far face, which DFT holds as they are. r²SCAN+rVV10 in our DFT code (PAW, 480 eV, dipole correction) relaxed up to 6 Å on each side of the interface, and the same atoms of each slab alone, for up to three pairs of endings. The values are those of the pair with the highest work of separation less the cost of its two cuts, which is the potential's less what the bare slabs gain in DFT. Band edges are those of the unstrained bulk crystals in HSE06, plus any spin–orbit shift from r²SCAN in VASP, lined up by the atoms' potentials in each slab's middle, and followed to the interface along any field there.", "check_against_measurements": {"summary": "The valence offsets were compared with published measurements on 103 pairs, whatever face was measured, and the conduction offsets on 40, many of them derived from measured gaps. They were 0.91 and 0.93 eV off (root mean square). Half of the valence offsets were within 0.38 eV, but 19 missed by over 1 eV, and the worst by 3.9 eV. Sorted afterwards, those with a face that is said to be made neutral by a partly filled plane, or with a warning of a field, did no better than predicting no change, and those with a gap of over 6 eV were about 1.2 eV off. The work and the dipole are unchecked. About a fifth of the library was added after this comparison: most of its magnets, ordered alloys and semimetals, every crystal of over 24 atoms, and those with Pr, Nd or a noble gas.", "properties": {"valence offset": {"bar": "missed, with a mean error in a change of 0.92 eV, against a bar of 0.35 and 1.76 for predicting no change", "least_change_taken_as_resolved": "0.95 eV"}, "conduction offset": {"bar": "missed, with a mean error in a change of 0.70 eV, against a bar of 0.35 and 1.42 for predicting no change", "least_change_taken_as_resolved": "0.95 eV"}}}, "known_limit": "Our DFT code often warns that a k-mesh, which is shifted off Γ, lacks the crystal's symmetry. For 107 bulk crystals with that warning, the HSE06 gaps were within 0.1 eV of VASP's. Its effect on the slabs is untested.", "warnings": ["Nothing tests how far the two crystals would react in time, or whether this interface could be grown. Other faces, endings or oxygen contents can give very different values."], "caution": "Some of these results are doubtful; see the notes after them.", "substrate": {"formula": "CuBS2", "space_group": "I-42d", "lattice_lengths_A": [4.974, 4.974, 9.012], "face": "(103)", "cells_in_the_ending": 1, "outer_planes_before_relaxing": "Cu, S at 0.3 Å, CuS at 0.7 Å, B at 1.3 Å", "on_the_relaxed_bare_face": "each element's outermost atom lies at a depth of 0.0 Å for S, 0.3 Å for Cu and 1.5 Å for B", "hse06_gap_eV": 2.74, "r2scan_rvv10_gap_without_spin_orbit_coupling_eV": 1.91, "spin_orbit_coupling_included": true, "bare_ionisation_energy_eV": 6.07, "bare_electron_affinity_eV": 3.34}, "film": {"formula": "TeO2", "space_group": "P4_12_12", "lattice_lengths_A": [4.776, 4.776, 7.6], "face": "(101)", "cells_in_the_ending": 1, "outer_planes_before_relaxing": "TeO₂, TeO at 0.9 Å, O at 1.2 Å, TeO at 1.7 Å", "on_the_relaxed_bare_face": "each element's outermost atom lies at a depth of 0.0 Å for O and 0.0 Å for Te", "note": "The lattice lengths are the unstrained crystal's, and the bare levels the strained film's.", "hse06_gap_eV": 4.13, "r2scan_rvv10_gap_without_spin_orbit_coupling_eV": 3.46, "spin_orbit_coupling_included": true, "bare_ionisation_energy_eV": 7.01, "bare_electron_affinity_eV": 2.89}, "fit": "2 cells of TeO₂(101) on 2 of CuBS₂(103), with [010] along [010], in 86.7 Å² and 232 atoms; the film is strained by +4.2% and −2.9% in the plane and −1.0% along its normal", "values": {"valence_offset_eV": -1.71, "conduction_offset_eV": -0.32, "work_of_separation_J_per_m2": 0.48, "shortest_distance_across_A": 1.94, "interface_dipole_eV": -0.77, "alignment": "staggered (type II), with the lower conduction edge in TeO₂ and the higher valence edge in CuBS₂"}, "standard_errors": {}, "definitions": {"valence_offset_eV": "The film's valence edge less the substrate's.", "conduction_offset_eV": "The film's conduction edge less the substrate's.", "work_of_separation_J_per_m2": "The energy to part the interface into two relaxed slabs, with the film still strained.", "shortest_distance_across_A": "The shortest distance between an atom of the substrate and one of the film.", "interface_dipole_eV": "How far joining raises the film's levels against the substrate's, from where a common vacuum level puts them."}, "search": ["the learned potential PET-MAD, with D3's dispersion, relaxed 64 placings of 2 pairs of endings, and has a work of separation of 0.50 J/m² for this one", "CuBS₂ ends, before relaxing and in one cell of its face, in Cu, S at 0.3 Å, CuS at 0.7 Å, B at 1.3 Å", "TeO₂ ends, before relaxing and in one cell of its face, in TeO₂, TeO at 0.9 Å, O at 1.2 Å, TeO at 1.7 Å", "TeO₂ is chiral, and the search may have laid it in either hand"], "other_endings": ["in the same DFT with CuBS₂ ending in S, B at 0.5 Å, S at 0.8 Å, B at 1.1 Å, which ranks 0.14 J/m² behind: valence offset −1.21 eV, conduction offset +0.18 eV, dipole −1.07 eV and work of separation 0.33 J/m², with a bare ionisation energy of 6.87 eV for CuBS₂ and O–B nearest across (its joined cell's furthest atom, of O, moved 1.06 Å; less sure, for the start of a reaction or of mixing and a slab that may have changed form)"], "bonding": "shortest distance across 1.94 Å (O–Cu, the film's atom first); contacts within 1.17 times their covalent radii and 0.7 Å of both atoms' shortest: O–Cu 2.3 per nm² at 1.94–2.04 Å", "structure": {"cell_A": [[4.974, 0.0, 0.0], [0.0, 17.433, 0.0], [0.0, 0.0, 51.84]], "symbols": "S B S B S Cu S Cu S B S B S Cu S Cu S B S B S Cu S Cu S B S B S Cu S Cu S B S B S Cu S Cu S B S B S Cu S Cu S B S B S Cu S Cu S B S B S Cu S Cu S B S B S Cu S Cu S B S B S Cu S Cu S B S B S Cu S Cu S B S B S Cu S Cu S B S B S Cu S Cu S B S B S Cu S Cu Te O O O Te O O Te O O O Te Te O O O Te O O Te O O O Te Te O O O Te O O Te O O O Te Te O O O Te O O Te O O O Te Te O O O Te O O Te O O O Te Te O O O Te O O Te O O O Te Te O O O Te O O Te O O O Te Te O O O Te O O Te O O O Te Te O O O Te O O Te O O O Te Te O O O Te O O Te O O O Te", "substrate_atoms": 112, "positions_from_the_learned_potential_A": [[1.22, 3.01, 6.73], [0.41, 1.85, 7.74], [0.95, 0.05, 7.53], [2.72, 7.38, 8.56], [3.72, 5.82, 8.44], [2.37, 3.89, 8.45], [4.02, 2.27, 8.97], [2.43, 0.67, 9.21], [1.14, 7.5, 9.45], [4.96, 5.95, 9.92], [1.0, 4.37, 10.22], [4.94, 2.75, 10.59], [1.23, 1.32, 11.02], [2.49, 8.13, 11.15], [3.99, 6.48, 11.53], [2.47, 4.86, 11.85], [3.72, 3.0, 12.05], [2.49, 1.57, 12.49], [0.98, 8.64, 12.81], [0.0, 6.99, 13.13], [1.24, 5.57, 13.59], [0.0, 3.69, 13.77], [1.51, 2.05, 14.09], [0.0, 0.4, 14.41], [3.73, 7.25, 14.6], [2.49, 5.82, 15.06], [3.47, 4.18, 15.38], [2.49, 2.53, 15.7], [3.73, 1.11, 16.16], [0.0, 7.95, 16.34], [1.51, 6.31, 16.66], [0.0, 4.66, 16.99], [1.24, 2.79, 17.17], [0.0, 1.37, 17.63], [3.47, 8.43, 17.95], [2.49, 6.79, 18.27], [3.73, 5.37, 18.73], [2.49, 3.49, 18.91], [4.01, 1.85, 19.24], [2.5, 0.2, 19.56], [1.25, 7.05, 19.73], [0.0, 5.62, 20.15], [1.0, 3.98, 20.51], [0.03, 2.32, 20.85], [1.29, 0.89, 21.31], [2.4, 7.76, 21.53], [4.04, 6.17, 21.75], [2.55, 4.43, 22.11], [3.78, 2.6, 22.34], [2.48, 1.21, 22.84], [1.01, 8.3, 23.22], [0.45, 6.59, 22.94], [1.35, 5.3, 23.81], [0.39, 3.31, 23.75], [1.69, 1.69, 24.45], [0.12, 0.11, 24.82], [3.7, 11.73, 6.73], [2.9, 10.56, 7.74], [3.44, 8.76, 7.53], [0.24, 16.1, 8.56], [1.23, 14.53, 8.44], [4.86, 12.61, 8.45], [1.53, 10.99, 8.97], [4.92, 9.39, 9.21], [3.63, 16.22, 9.45], [2.47, 14.67, 9.92], [3.49, 13.09, 10.22], [2.46, 11.47, 10.59], [3.72, 10.04, 11.02], [0.01, 16.85, 11.15], [1.51, 15.2, 11.53], [4.96, 13.58, 11.85], [1.23, 11.71, 12.05], [0.0, 10.28, 12.49], [3.47, 17.35, 12.81], [2.49, 15.7, 13.13], [3.73, 14.28, 13.59], [2.49, 12.41, 13.77], [3.99, 10.76, 14.09], [2.49, 9.12, 14.41], [1.24, 15.96, 14.6], [0.0, 14.54, 15.06], [0.98, 12.89, 15.38], [0.0, 11.25, 15.7], [1.24, 9.82, 16.16], [2.49, 16.67, 16.34], [3.99, 15.02, 16.66], [2.49, 13.38, 16.99], [3.73, 11.5, 17.17], [2.49, 10.08, 17.63], [0.98, 17.15, 17.95], [0.0, 15.5, 18.27], [1.24, 14.08, 18.73], [0.0, 12.21, 18.91], [1.5, 10.58, 19.24], [0.0, 8.93, 19.55], [3.74, 15.76, 19.76], [2.48, 14.34, 20.18], [3.47, 12.71, 20.56], [2.44, 11.07, 20.87], [3.69, 9.62, 21.26], [4.93, 16.47, 21.58], [1.55, 14.87, 21.82], [4.85, 13.25, 22.35], [1.16, 11.34, 22.33], [4.84, 9.88, 22.78], [3.56, 16.98, 23.31], [2.89, 15.29, 23.07], [3.54, 13.97, 24.12], [2.77, 11.92, 23.78], [4.07, 10.27, 24.43], [2.31, 9.13, 25.1], [2.93, 13.67, 45.1], [3.62, 11.64, 44.97], [2.18, 6.78, 45.11], [1.8, 9.53, 44.65], [0.73, 8.01, 44.39], [1.52, 12.98, 44.05], [4.08, 14.26, 43.64], [3.05, 10.66, 43.45], [4.22, 9.18, 43.31], [4.79, 11.63, 42.48], [1.13, 7.44, 42.61], [0.33, 13.42, 42.35], [2.79, 7.61, 41.26], [3.6, 13.7, 41.13], [2.31, 9.41, 40.97], [1.58, 11.99, 40.44], [0.58, 10.38, 40.25], [1.67, 6.7, 40.0], [4.15, 8.06, 39.66], [3.07, 13.1, 39.4], [4.05, 11.49, 39.23], [4.78, 14.05, 38.62], [1.11, 9.83, 38.52], [0.29, 7.17, 38.41], [2.78, 10.06, 37.24], [3.6, 7.42, 37.13], [2.29, 11.9, 37.02], [1.57, 14.46, 36.43], [0.58, 12.85, 36.25], [1.67, 9.17, 36.0], [4.15, 10.53, 35.65], [3.07, 6.85, 35.4], [4.05, 13.96, 35.23], [4.78, 7.81, 34.62], [1.11, 12.29, 34.52], [0.29, 9.64, 34.41], [2.78, 12.53, 33.24], [3.6, 9.89, 33.12], [2.29, 14.36, 33.02], [1.57, 8.21, 32.42], [0.58, 6.6, 32.25], [1.67, 11.64, 31.99], [4.15, 13.0, 31.65], [3.05, 9.32, 31.38], [4.06, 7.7, 31.22], [4.78, 10.28, 30.63], [1.12, 14.79, 30.5], [0.3, 12.1, 30.39], [2.87, 6.26, 29.37], [3.57, 12.35, 29.11], [2.42, 8.05, 29.13], [1.64, 10.64, 28.47], [0.66, 9.03, 28.22], [1.56, 14.08, 28.08], [4.09, 6.63, 27.71], [3.16, 11.66, 27.37], [4.09, 10.04, 27.4], [4.87, 12.6, 26.66], [1.27, 8.42, 26.55], [0.42, 14.44, 26.49], [2.93, 4.96, 45.1], [3.62, 2.92, 44.97], [2.18, 15.5, 45.11], [1.8, 0.81, 44.65], [0.73, 16.72, 44.39], [1.52, 4.26, 44.05], [4.08, 5.55, 43.64], [3.05, 1.95, 43.45], [4.22, 0.47, 43.31], [4.79, 2.92, 42.48], [1.13, 16.16, 42.61], [0.33, 4.7, 42.35], [2.79, 16.33, 41.26], [3.6, 4.99, 41.13], [2.31, 0.7, 40.97], [1.58, 3.28, 40.44], [0.58, 1.66, 40.25], [1.67, 15.42, 40.0], [4.15, 16.78, 39.66], [3.07, 4.39, 39.4], [4.05, 2.78, 39.23], [4.78, 5.34, 38.62], [1.11, 1.11, 38.52], [0.29, 15.89, 38.41], [2.78, 1.35, 37.24], [3.6, 16.14, 37.13], [2.29, 3.18, 37.02], [1.57, 5.74, 36.43], [0.58, 4.13, 36.25], [1.67, 0.45, 36.0], [4.15, 1.81, 35.65], [3.07, 15.57, 35.4], [4.05, 5.25, 35.23], [4.78, 16.52, 34.62], [1.11, 3.58, 34.52], [0.29, 0.92, 34.41], [2.78, 3.81, 33.24], [3.6, 1.17, 33.12], [2.29, 5.65, 33.02], [1.57, 16.92, 32.42], [0.58, 15.32, 32.25], [1.67, 2.92, 31.99], [4.15, 4.28, 31.65], [3.05, 0.59, 31.39], [4.04, 16.42, 31.19], [4.81, 1.53, 30.68], [1.11, 6.04, 30.51], [0.29, 3.34, 30.4], [2.82, 14.96, 29.25], [3.62, 3.42, 29.02], [2.33, 16.76, 28.94], [1.63, 1.78, 28.23], [0.55, 0.2, 28.12], [1.69, 5.37, 28.05], [3.96, 15.18, 27.46], [3.12, 2.86, 27.26], [4.18, 1.33, 26.96], [4.76, 4.08, 26.48], [0.98, 16.78, 26.49], [0.45, 5.85, 26.62]], "relaxed_positions_A": [[1.22, 3.01, 6.73], [0.41, 1.85, 7.74], [0.95, 0.05, 7.53], [2.72, 7.38, 8.56], [3.72, 5.82, 8.44], [2.37, 3.89, 8.45], [4.02, 2.27, 8.97], [2.43, 0.67, 9.21], [1.14, 7.5, 9.45], [4.96, 5.95, 9.92], [1.0, 4.37, 10.22], [4.94, 2.75, 10.59], [1.23, 1.32, 11.02], [2.49, 8.13, 11.15], [3.99, 6.48, 11.53], [2.47, 4.86, 11.85], [3.72, 3.0, 12.05], [2.49, 1.57, 12.49], [0.98, 8.64, 12.81], [0.0, 6.99, 13.13], [1.24, 5.57, 13.59], [0.0, 3.69, 13.77], [1.51, 2.05, 14.09], [0.0, 0.4, 14.41], [3.73, 7.25, 14.6], [2.49, 5.82, 15.06], [3.47, 4.18, 15.38], [2.49, 2.53, 15.7], [3.73, 1.11, 16.16], [0.0, 7.95, 16.34], [1.51, 6.31, 16.66], [0.0, 4.66, 16.99], [1.24, 2.79, 17.17], [0.0, 1.37, 17.63], [3.47, 8.43, 17.95], [2.49, 6.79, 18.27], [3.73, 5.37, 18.73], [2.49, 3.49, 18.91], [4.0, 1.85, 19.25], [2.5, 0.2, 19.56], [1.25, 7.05, 19.74], [0.01, 5.61, 20.16], [1.0, 3.98, 20.51], [0.03, 2.32, 20.87], [1.28, 0.88, 21.32], [2.42, 7.74, 21.56], [4.07, 6.16, 21.77], [2.56, 4.43, 22.11], [3.79, 2.59, 22.36], [2.47, 1.2, 22.84], [1.04, 8.29, 23.23], [0.51, 6.57, 22.93], [1.4, 5.29, 23.84], [0.38, 3.31, 23.81], [1.7, 1.66, 24.47], [0.08, 0.12, 24.83], [3.7, 11.73, 6.73], [2.9, 10.56, 7.74], [3.44, 8.76, 7.53], [0.24, 16.1, 8.56], [1.23, 14.53, 8.44], [4.86, 12.61, 8.45], [1.53, 10.99, 8.97], [4.92, 9.39, 9.21], [3.63, 16.22, 9.45], [2.47, 14.67, 9.92], [3.49, 13.09, 10.22], [2.46, 11.47, 10.59], [3.72, 10.04, 11.02], [0.01, 16.85, 11.15], [1.51, 15.2, 11.53], [4.96, 13.58, 11.85], [1.23, 11.71, 12.05], [0.0, 10.28, 12.49], [3.47, 17.35, 12.81], [2.49, 15.7, 13.13], [3.73, 14.28, 13.59], [2.49, 12.41, 13.77], [3.99, 10.76, 14.09], [2.49, 9.12, 14.41], [1.24, 15.96, 14.6], [0.0, 14.54, 15.06], [0.98, 12.89, 15.38], [0.0, 11.25, 15.7], [1.24, 9.82, 16.16], [2.49, 16.67, 16.34], [3.99, 15.02, 16.66], [2.49, 13.38, 16.99], [3.73, 11.5, 17.17], [2.49, 10.08, 17.63], [0.98, 17.15, 17.95], [0.0, 15.5, 18.27], [1.24, 14.08, 18.73], [0.0, 12.21, 18.91], [1.5, 10.58, 19.24], [0.01, 8.93, 19.55], [3.74, 15.76, 19.77], [2.48, 14.33, 20.19], [3.48, 12.7, 20.56], [2.46, 11.06, 20.87], [3.7, 9.6, 21.26], [4.93, 16.47, 21.59], [1.55, 14.86, 21.83], [4.87, 13.23, 22.35], [1.18, 11.32, 22.34], [4.85, 9.85, 22.78], [3.57, 16.98, 23.31], [2.9, 15.27, 23.07], [3.56, 13.96, 24.12], [2.79, 11.9, 23.81], [4.11, 10.24, 24.45], [2.3, 9.14, 25.07], [2.91, 13.67, 45.09], [3.6, 11.64, 44.96], [2.17, 6.78, 45.1], [1.79, 9.53, 44.64], [0.72, 8.01, 44.38], [1.51, 12.98, 44.04], [4.07, 14.26, 43.63], [3.04, 10.66, 43.44], [4.2, 9.19, 43.3], [4.77, 11.64, 42.47], [1.12, 7.44, 42.6], [0.32, 13.42, 42.34], [2.77, 7.61, 41.25], [3.59, 13.7, 41.12], [2.3, 9.41, 40.96], [1.57, 11.99, 40.43], [0.57, 10.38, 40.24], [1.65, 6.7, 39.99], [4.14, 8.06, 39.65], [3.05, 13.1, 39.39], [4.04, 11.5, 39.22], [4.76, 14.06, 38.61], [1.1, 9.83, 38.51], [0.28, 7.17, 38.4], [2.76, 10.06, 37.23], [3.59, 7.42, 37.12], [2.28, 11.9, 37.01], [1.55, 14.46, 36.42], [0.57, 12.85, 36.24], [1.65, 9.17, 35.99], [4.14, 10.53, 35.64], [3.05, 6.85, 35.39], [4.04, 13.96, 35.22], [4.76, 7.81, 34.61], [1.1, 12.29, 34.51], [0.28, 9.64, 34.4], [2.76, 12.53, 33.23], [3.59, 9.89, 33.11], [2.28, 14.36, 33.01], [1.55, 8.21, 32.41], [0.57, 6.6, 32.24], [1.65, 11.64, 31.98], [4.14, 13.0, 31.64], [3.04, 9.32, 31.38], [4.05, 7.71, 31.21], [4.75, 10.29, 30.63], [1.11, 14.78, 30.51], [0.28, 12.09, 30.39], [2.83, 6.26, 29.33], [3.56, 12.35, 29.11], [2.38, 8.05, 29.14], [1.63, 10.63, 28.49], [0.64, 9.04, 28.2], [1.57, 14.08, 28.06], [4.05, 6.63, 27.69], [3.13, 11.67, 27.39], [4.09, 10.08, 27.38], [4.83, 12.63, 26.68], [1.27, 8.45, 26.56], [0.4, 14.45, 26.5], [2.91, 4.96, 45.09], [3.6, 2.92, 44.96], [2.17, 15.5, 45.1], [1.79, 0.81, 44.64], [0.72, 16.72, 44.38], [1.51, 4.26, 44.04], [4.07, 5.55, 43.63], [3.04, 1.95, 43.44], [4.2, 0.47, 43.3], [4.77, 2.92, 42.47], [1.12, 16.16, 42.6], [0.32, 4.7, 42.34], [2.77, 16.33, 41.25], [3.59, 4.99, 41.12], [2.3, 0.7, 40.96], [1.57, 3.28, 40.43], [0.57, 1.66, 40.24], [1.65, 15.42, 39.99], [4.14, 16.78, 39.65], [3.05, 4.39, 39.39], [4.04, 2.78, 39.22], [4.76, 5.34, 38.61], [1.1, 1.11, 38.51], [0.28, 15.89, 38.4], [2.76, 1.35, 37.23], [3.59, 16.14, 37.12], [2.28, 3.18, 37.01], [1.55, 5.74, 36.42], [0.57, 4.13, 36.24], [1.65, 0.46, 35.99], [4.14, 1.81, 35.64], [3.05, 15.57, 35.39], [4.04, 5.25, 35.22], [4.76, 16.52, 34.61], [1.1, 3.58, 34.51], [0.28, 0.92, 34.4], [2.76, 3.82, 33.23], [3.59, 1.18, 33.11], [2.28, 5.65, 33.01], [1.55, 16.92, 32.41], [0.57, 15.32, 32.24], [1.65, 2.92, 31.98], [4.14, 4.28, 31.64], [3.04, 0.59, 31.39], [4.04, 16.43, 31.19], [4.78, 1.55, 30.65], [1.08, 6.03, 30.51], [0.27, 3.35, 30.39], [2.8, 14.97, 29.25], [3.62, 3.46, 29.0], [2.3, 16.75, 28.96], [1.66, 1.77, 28.24], [0.55, 0.22, 28.12], [1.64, 5.39, 28.01], [3.98, 15.21, 27.5], [3.11, 2.87, 27.26], [4.22, 1.38, 26.97], [4.73, 4.11, 26.46], [0.98, 16.81, 26.5], [0.4, 5.87, 26.59]], "largest_force_eV_per_A": 0.065}, "notes_on_the_results": {"warnings": ["In the joined cell, through much of the slab of TeO₂, some distances between neighbours have changed by about 0.3 Å beyond any strain, so it may no longer have the structure that is named."]}, "run_times": ["structure search with the learned potential PET-MAD and D3 (232 atoms): 510 s on 16 vCPUs (Intel Xeon).", "r²SCAN+rVV10 potentials and edges of a bulk crystal in our DFT code, 2 runs (8 to 12 atoms): 5 s each on 16 vCPUs (AMD EPYC).", "HSE06 band edges of a bulk crystal in our DFT code, 2 runs (8 to 12 atoms): 9 to 10 s each on 16 vCPUs (AMD EPYC).", "r²SCAN+rVV10 relaxation of a slab in our DFT code, 5 runs (112 to 232 atoms): 153 to 2,047 s each on 16 vCPUs (Intel Xeon).", "r²SCAN+rVV10 single point of a slab in our DFT code, 5 runs (112 to 232 atoms): 122 to 647 s each on 16 vCPUs (Intel Xeon)."]}